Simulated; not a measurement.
{"formula": "FrYSe4", "space_group": "P4/nbm", "property": "effective masses", "method": {"name": "r²SCAN+rVV10 without spin–orbit coupling or phonons, as the bare bands' conductivity masses, averaged over each edge's carriers at 300 K", "program": "The DFT code and BoltzTraP2 26.3.1", "known_error": "In our tests against HSE06 with spin–orbit coupling, r²SCAN's mean masses were 8% off for the electrons of 12 semiconductors and 13% off for the holes of nine, which were mostly too light."}, "notes": ["A carrier's mass is the harmonic mean over directions.", "The distance to the next band is the least at one k-point, among the states within 0.1 eV of the edge.", "Values are capped at 50 mₑ. A heavier mass is only rough, and the interpolation's noise can make it far too light.", "Coordinates of k are in the reciprocal axes of the conventional cell.", "The remaining notes are on the crystal's structure and ground state.", "Nearly all the compounds of Fr from which the hull is built are copies of like elements' compounds, so a missing competing phase is likelier than usual."], "caution": "The crystal's structure or ground state is in some doubt; see the notes after the results.", "values": {"electron_mass_mₑ": 0.5, "electron_masses_by_direction_mₑ": {"in the ab plane": 0.36, "along c": 2.3}, "electron_density_of_states_mass_mₑ": 1.8, "effective_density_of_conduction_states_at_300_K_per_cm3": 6.3e+19, "conduction_bottom_at": "near k = (0.28, 0.28, 0)", "distance_to_the_next_conduction_band_eV": 0.33, "hole_mass_mₑ": 0.46, "hole_masses_by_direction_mₑ": {"in the ab plane": 0.31, "along c": "over 50"}, "hole_density_of_states_mass_mₑ": 1.2, "effective_density_of_valence_states_at_300_K_per_cm3": 3.2e+19, "valence_top_at": "Γ", "distance_to_the_next_valence_band_eV": 0.73}, "structure": {"origin_choice": 2, "cell": {"a": 6.277, "c": 9.078}, "sites": [["Fr", "2a", 0.25, 0.25, 0], ["Y", "2b", 0.25, 0.25, 0.5], ["Se", "8m", 0.1148, 0.8852, 0.3128]], "relaxed_in": "r²SCAN+rVV10", "starting_structure": "a guess, made by putting other elements into another crystal's structure, with its cell estimated from like compounds, by learned potentials and a fit to DFT's volumes"}, "ground_state": {"method": "r²SCAN+rVV10", "program": "dft", "energy_above_hull_meV_per_atom": 0, "magnetic_order": "none"}, "notes_on_the_results": {"notes": ["Holes, whose edge lies at Γ: 0.31 mₑ in the ab plane and 430 along c, with a harmonic mean of 0.46. Their density-of-states mass, with all bands and valleys, is 1.18 mₑ. At the edge's own wavevector, the next band lies 0.81 eV lower. Among the states within 0.1 eV of the edge, that vertical distance falls to about 0.73 eV.", "The remaining notes are on the crystal's structure and ground state.", "At its size, the gap in r²SCAN+rVV10 is typically 20 to 40% too narrow, by our tests, and can be under half the real one."]}, "run_times": {"this_property": ["r²SCAN+rVV10 single point with band energies, 2 runs (12 atoms, 64 k-points): 68 s (bands at 24 k-points) and 1.9 min (bands at 2 k-points) on 4 vCPUs (Intel Xeon).", "r²SCAN+rVV10 single point with band energies, 5 runs (12 atoms, 64 k-points): from 23 s (bands at 248 k-points) to 59 s (bands at 320 k-points) on 16 vCPUs, summing to 3.0 min.", "BoltzTraP2, band interpolation and Boltzmann transport (12 atoms, 5 bands, 624 irreducible k-points): 9 s on 4 vCPUs (Intel Xeon).", "Together these used 61 vCPU-minutes."]}}